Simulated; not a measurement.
{"property": "ideal tensile strength", "host": "ZnGa2O4", "host_structure": "spinel", "load": "tension along [1 1 0]", "series": ["Ideal strengths of spinel ZnGa2O4", "The ideal strength of spinel crystals in tension along [1 1 0]"], "definition": "The crystal is stretched along [1 1 0], which is z, with its atoms and the other five stresses relaxed. The x axis is along [0 0 1]. The ideal strength is the first peak of the true stress against the engineering strain, along a path that keeps the cell's periodicity and the symmetry that the load leaves. It is an upper bound for a crystal with no defects, and real ones usually fail far below it.", "method": "r²SCAN, PBEsol and RPBE each relaxed the crystal and followed its own path, in VASP 6.6.1 (a patched build), in a cell of 14 atoms with 128 k-points and Gaussian smearing of 0.07 eV. All values are from plane waves to 600 eV and the PAW datasets Zn_GW, Ga_h and O_GW_new. Stresses were corrected for the basis's Pulay stress. An optimiser of ours relaxed whatever the load's symmetry leaves free, until what was left should change the stress by about 1% or 0.02 GPa, though a point, even the peak, can be some 6% high where the crystal is about to give way. The highest point was then nudged, within that symmetry, and relaxed again more tightly. A fall of under 2% or 0.03 GPa isn't counted as a peak. The peak is the highest calculated point, so its strain can be off by half a step, and its stress can be about 2% low. HSE06 is a single point at r²SCAN's peak, on 27 k-points. Its stress is the slope of its energy along that path, with r²SCAN's change to the finer mesh added, so it only estimates its own peak. The runs had no spin. r²SCAN's path was tested near its highest stress, and further back if it was unstable there. The test took the phonons by finite displacements (Phonopy), at the 2 wavevectors of a supercell of 28 atoms with 24 k-points, and long waves in every direction from the elastic constants under that stress. It misses instabilities at other wavevectors, and any that has healed by that strain. Wavevectors are in the conventional cell's reciprocal vectors. Gaps are those on the k-mesh. There is no spin–orbit coupling, zero-point motion or temperature.", "known_errors": "On the cases calculated so far, the main method missed its check against published measurements, most of them taken from abstracts or at second hand: the limit in tension should be at least the strength of the best whiskers, nanowires and sheets, and was 2.4 times that at the median of 31 axes. But it was over 10% below in 5, mostly fcc metals along [1 1 0], whose measurements are themselves doubtful. Over all, the order was right in 84% of the pairs whose measurements differ by over 30%. In a sample of cases, a finer k-mesh with less smearing moved most peaks by under 1%, but several metals' by up to 7%. Where a curve pauses, the mesh can also decide whether that pause counts as the first peak, and so change the value severalfold. Single points in a second code, our DFT code, on the same structures gave most peak stresses within 2%, and all over 1 GPa within 6%. Where PBEsol's peak was estimated in the same way as HSE06's, as a test, it missed that functional's own by 1% at the median, but by over 10% in a few cases.", "peak_stress_GPa": {"r2SCAN": 23.0, "PBEsol": 21.9, "RPBE": 18.3, "HSE06": 23.5}, "agreement": "The methods span 5.2 GPa, or 24% of their mean size.", "strain_at_the_peak_percent": {"r2SCAN": 16.7, "PBEsol": 16.5, "RPBE": 17.5}, "how_the_path_ends": {"r2SCAN, PBEsol and RPBE": "The stress passes through a smooth peak."}, "earlier_instability": "In r²SCAN no tested phonon or long wave is clearly unstable at a strain of 15.0%, where the stress is 99% of its highest.", "peak_stress_over_modulus_under_this_load_r2SCAN": 0.098, "unstrained_crystal": {"space_group": "Fd-3m (227)", "conventional_cell_to_which_the_indices_refer": {"r2SCAN": {"a_ang": 8.342}, "PBEsol": {"a_ang": 8.348}, "RPBE": {"a_ang": 8.535}}, "modulus_under_this_load_from_the_elastic_constants_r2SCAN_GPa": 234, "the_same_from_a_parabola_through_the_path's_first_three_points_r2SCAN_GPa": 241, "structure_r2SCAN": {"cell_ang": [[4.171, -2.949, 2.949], [4.171, 2.949, 2.949], [0.0, 0.0, 5.899]], "atoms_ang": ["Zn 0.000 0.000 0.000", "Zn 2.086 0.000 2.949", "Ga 5.214 0.000 7.373", "Ga 5.214 0.000 4.424", "Ga 3.128 -1.475 5.899", "Ga 3.128 1.475 5.899", "O 3.225 0.000 4.560", "O 3.225 0.000 7.237", "O 5.118 1.339 5.899", "O 5.118 -1.339 5.899", "O 7.203 0.000 7.510", "O 7.203 0.000 10.187", "O 5.310 -1.339 8.848", "O 5.310 1.339 8.848"]}}, "path_r2SCAN": {"columns": ["strain_percent", "stress_GPa", "energy_meV_per_atom", "volume_change_percent", "strain_along_x_percent", "strain_along_y_percent", "the_Zn–O_bond_that_stretches_most_ang", "gap_eV"], "rows": ["0.0 | -0.04 | 0.0 | 0.0 | 0.0 | 0.0 | 1.973 | 3.18", "1.0 | 2.32 | 0.7 | 0.4 | -0.6 | 0.0 | 1.98 | 3.13", "2.5 | 5.65 | 4.6 | 1.0 | -1.5 | 0.0 | 1.991 | 3.06", "5.0 | 10.7 | 17.6 | 1.9 | -3.0 | 0.0 | 2.011 | 2.93", "7.5 | 15.0 | 37.6 | 2.8 | -4.5 | 0.1 | 2.035 | 2.79", "10.0 | 18.5 | 63.5 | 3.6 | -6.1 | 0.2 | 2.066 | 2.67", "12.5 | 21.2 | 93.6 | 4.3 | -7.6 | 0.4 | 2.104 | 2.52", "15.0 | 22.8 | 126.3 | 4.9 | -9.3 | 0.6 | 2.146 | 2.42", "16.7 | 23.0 | 148.4 | 5.0 | -10.7 | 0.7 | 2.179 | 2.41", "17.5 | 22.9 | 159.8 | 5.0 | -11.4 | 0.8 | 2.196 | 2.42", "18.8 | 22.5 | 176.2 | 4.9 | -12.4 | 0.9 | 2.225 | 2.39", "20.0 | 22.0 | 192.0 | 4.8 | -13.4 | 0.9 | 2.25 | 2.34"]}, "tests_of_stability_r2SCAN": {"columns": ["strain_percent", "lowest_phonon", "stiffness_of_the_softest_long_wave_GPa"], "rows": ["15.0 | 0.16 THz at Γ | 12.6"]}, "path_PBEsol_strain_percent_and_stress_GPa": "0.0 -0.02; 1.0 2.23; 2.5 5.36; 5.0 10.1; 7.5 14.2; 10.0 17.6; 12.5 20.2; 15.0 21.6; 16.5 21.9; 17.5 21.7; 18.8 21.3; 20.0 20.6", "path_RPBE_strain_percent_and_stress_GPa": "0.0 0.02; 1.0 1.96; 2.5 4.7; 5.0 8.82; 7.5 12.2; 10.0 15.0; 12.5 17.0; 15.0 18.1; 17.5 18.3; 20.0 17.8", "at_the_highest_stress_r2SCAN": {"space_group": "Imma (74)", "stresses_xx_yy_zz_yz_xz_xy_GPa_tension_positive": [0.01, 0.01, 23.0, 0.0, 0.0, 0.0], "bonds_in_the_cell_with_their_lengths_unstrained_and_here_ang": ["4 Zn–O: 1.97 to 2.18", "8 Ga–O: 1.99 to 2.15", "8 Ga–O: 1.99 to 2.05", "4 Zn–O: 1.97 to 1.94", "4 Ga–O: 1.99 to 1.95", "4 Ga–O: 1.99 to 1.88"], "structure": {"cell_ang": [[3.726, -2.971, 3.44], [3.726, 2.971, 3.44], [0.0, 0.0, 6.881]], "atoms_ang": ["Zn -0.121 0.000 0.000", "Zn 1.984 0.000 3.440", "Ga 4.657 0.000 8.601", "Ga 4.657 0.000 5.161", "Ga 2.794 -1.486 6.881", "Ga 2.794 1.486 6.881", "O 2.799 0.000 5.461", "O 2.799 0.000 8.301", "O 4.738 1.291 6.881", "O 4.738 -1.291 6.881", "O 6.516 0.000 8.902", "O 6.516 0.000 11.741", "O 4.577 -1.291 10.321", "O 4.577 1.291 10.321"]}}, "gaps_there_on_HSE06's_mesh_eV": {"HSE06": 3.54, "r2SCAN": 2.41}, "run_times": ["r²SCAN relaxation of the crystal, in VASP (14 atoms): 299 s on 32 vCPUs (AMD EPYC).", "r²SCAN relaxations along the path, in VASP, 2 runs (14 atoms): 925 to 1,324 s each on 32 vCPUs (AMD EPYC).", "HSE06 single point at the peak, in VASP (14 atoms): 1,902 s on 32 vCPUs (AMD EPYC).", "r²SCAN single point at the peak, in VASP (14 atoms): 64 s on 32 vCPUs (Intel Xeon).", "r²SCAN phonons and stiffness of the unstrained crystal, in VASP (14 atoms): 2,085 s on 32 vCPUs (AMD EPYC).", "r²SCAN phonons and stiffness of the strained crystal, in VASP (28 atoms): 5,733 s on 32 vCPUs (AMD EPYC).", "PBEsol relaxation of the crystal, in VASP (14 atoms): 38 s on 32 vCPUs (AMD EPYC).", "PBEsol relaxations along the path, in VASP (14 atoms): 472 s on 32 vCPUs (Intel Xeon).", "RPBE relaxation of the crystal, in VASP (14 atoms): 52 s on 32 vCPUs (AMD EPYC).", "RPBE relaxations along the path, in VASP (14 atoms): 488 s on 32 vCPUs (AMD EPYC)."]}